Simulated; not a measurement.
{"property": "segregation of a dopant, solute or vacancy to a planar fault", "host": "Al3Sc", "host_structure": "L1₂", "fault": "coherent twin boundary on (1 1 1)", "guest": "a vacancy of Sc", "series": ["Guests on sites of Sc at the coherent twin boundary on (1 1 1) in L1₂ Al3Sc"], "definition": "A segregation energy is that of the cell with the guest at a site, less that with it at the reference, 7.1 Å from the fault's middle. A negative one means that the fault binds the guest. The crystal is mirrored across the boundary.", "method": "r²SCAN in VASP 6.6.1, with plane waves and PAW, in a fixed periodic cell of 168 sites, in which the faults lie 16 Å apart and the guest 10.0 Å from its images. The learned potential PET-MAD, which knows no charge, relaxed 12 starts, with the guest or its neighbours pushed off each site. r²SCAN relaxed every atom, from each ideal site, with no shake to break a start's symmetry. It took the PAW files Sc_sv and Al, and our own optimiser moved the atoms. Any Bader charges are critic2's, on VASP's grid, and any moments are within the PAW spheres. The plane waves had a cutoff of 350 eV, with Gaussian smearing of 0.2 eV, and energies are taken to zero width. It was relaxed on 3×3×1 k-points, and its energy is on 7×7×2. Each final structure was run with and without spin, on the coarser mesh, and the lower state kept. PBEsol and RPBE repeated the main sites as single points on r²SCAN's structures, at 350 and 350 eV. The structures were scaled by 0.997 for PBEsol and 1.012 for RPBE, which brings the pure host to that functional's own volume. There is no spin–orbit coupling, and no vibration or temperature. Neighbours are listed out to 3.52 Å, or to 1.22 times the nearest one's distance if that is more. The clean fault's and the perfect crystal's values are from smaller cells, with their own meshes and cutoffs.", "known_errors": "These segregation energies haven't been checked against measurements. Wider or longer cells, or denser k-meshes, moved the energies of ten substitutional solutes in nonmagnetic elemental metals by 0.005 eV (5%) on average, and at most by 0.02. Larger cells weren't tried in compounds. A search with three times the starts and no symmetry changed one of 13 cases drawn at random, none of them an interstitial, by over 0.01 eV. That was Ni in TiN, by 0.06, which can leave its site in several directions. A metal's expansion is an estimate, corrected by the finer mesh's stress and a guessed stiffness, and can differ by 0.05 Å from its relaxed structure's. Any checks and tests that are quoted were made in another program, our DFT code, on like cells. On six nonmagnetic solutes in metals, the two programs' segregation energies differed on average by 0.005 eV (6%) in r²SCAN, and 0.006 (9%) in PBEsol and RPBE.", "doubts": ["Some of these results are doubtful; see the notes after them."], "segregation_energy_on_the_site_nearest_the_fault's_middle_eV": {"r2SCAN": -0.098, "PBEsol": -0.09, "RPBE": -0.083}, "agreement": "The methods agree on the sign. They span 0.015, or 17% of their mean size.", "lowest_site_near_the_fault": {"height_ang": -2.33, "segregation_energy_eV": {"r2SCAN": -0.123, "PBEsol": -0.145, "RPBE": -0.122}}, "sites": [{"height_ang": 0.0, "segregation_energy_eV": {"r2SCAN": -0.098, "PBEsol": -0.09, "RPBE": -0.083}, "r2SCAN": {"without_the_guest": {"neighbours_ang": "6 Al at 2.877, 6 Al at 2.891"}, "neighbours_ang": "6 Al at 2.782, 6 Al at 2.816", "segregation_on_the_coarser_mesh_eV": -0.051}}, {"height_ang": -2.33, "segregation_energy_eV": {"r2SCAN": -0.123, "PBEsol": -0.145, "RPBE": -0.122}, "r2SCAN": {"without_the_guest": {"neighbours_ang": "6 Al at 2.889, 3 Al at 2.898, 3 Al at 2.913"}, "neighbours_ang": "9 Al at 2.816, 3 Al at 2.831", "segregation_on_the_coarser_mesh_eV": -0.121}}, {"height_ang": -4.69, "segregation_energy_eV": {"r2SCAN": 0.031}, "r2SCAN": {"without_the_guest": {"neighbours_ang": "3 Al at 2.878, 6 Al at 2.889, 3 Al at 2.896"}, "neighbours_ang": "3 Al at 2.791, 9 Al at 2.820", "segregation_on_the_coarser_mesh_eV": 0.039}}, {"height_ang": -7.06, "role": "the reference", "stands_at_eV": 0.0, "r2SCAN": {"without_the_guest": {"neighbours_ang": "9 Al at 2.888, 3 Al at 2.892"}, "neighbours_ang": "3 Al at 2.806, 9 Al at 2.818"}}], "clean_fault_r2SCAN": {"energy_mJ_per_m2": 70.6, "expansion_along_the_normal_ang": -0.05, "volume_for_each_site_ang3": 17.01}, "perfect_crystal_r2SCAN": {"space_group": "Pm-3m (221)", "unstrained_cell_to_which_the_indices_refer": {"a_ang": 4.086, "b_ang": 4.086, "c_ang": 4.086, "alpha": 90.0, "beta": 90.0, "gamma": 90.0}, "bulk_modulus_at_fixed_shape_and_sites_GPa": 94}, "structures_r2SCAN": {"about": "The atoms are those nearest the guest, in Å from it, with z along the fault's normal.", "cell_ang": [[8.668, -5.004, 0.0], [0.0, 10.009, 0.0], [0.0, 0.0, 32.944]], "at_a_height_of_0.0_ang": ["Al -1.405 -0.811 -2.260", "Al 0.000 1.622 -2.260", "Al 1.405 -0.811 -2.260", "Al 1.405 -0.811 2.260", "Al 0.000 1.622 2.260", "Al -1.405 -0.811 2.260", "Al 1.363 2.465 0.000", "Al 2.816 -0.052 0.000", "Al -1.453 -2.413 0.000", "Al 1.453 -2.413 0.000", "Al -2.816 -0.052 0.000", "Al -1.363 2.465 0.000", "Sc 2.916 1.684 -2.329", "Sc 2.916 1.684 2.329", "Sc 0.000 -3.367 -2.329", "Sc 0.000 -3.367 2.329", "Sc -2.916 1.684 -2.329", "Sc -2.916 1.684 2.329", "Al -4.223 -2.438 0.000", "Al 0.000 4.876 0.000", "Al 4.223 -2.438 0.000", "Al 1.447 0.835 -4.668", "Al 0.000 -1.671 -4.668", "Al -1.447 0.835 -4.668", "Al -1.447 0.835 4.668", "Al 0.000 -1.671 4.668", "Al 1.447 0.835 4.668", "Al 4.320 -0.820 -2.329", "Al -2.870 -3.331 -2.329", "Al -1.450 4.151 -2.329"], "at_the_reference": ["Al -1.408 -0.813 -2.287", "Al 0.000 1.626 -2.287", "Al 1.408 -0.813 -2.287", "Al 1.409 0.814 2.298", "Al 0.000 -1.627 2.298", "Al -1.409 0.814 2.298", "Al 2.819 0.000 0.005", "Al 1.409 2.441 0.005", "Al 1.409 -2.441 0.005", "Al -1.409 -2.441 0.005", "Al -1.409 2.441 0.005", "Al -2.819 0.000 0.005", "Sc 2.909 1.679 -2.351", "Sc 0.000 -3.358 -2.351", "Sc -2.909 1.679 -2.351", "Sc -2.908 -1.679 2.370", "Sc 2.908 -1.679 2.370", "Sc 0.000 3.357 2.370", "Al -1.447 -0.836 4.692", "Al 0.000 1.671 4.692", "Al 1.447 -0.836 4.692", "Al 1.450 0.837 -4.691", "Al 0.000 -1.675 -4.691", "Al -1.450 0.837 -4.691", "Al 4.324 -0.824 -2.348", "Al -2.876 -3.333 -2.348", "Al -1.448 4.157 -2.348", "Al 1.448 4.157 -2.348", "Al 2.876 -3.333 -2.348", "Al -4.324 -0.824 -2.348"]}, "notes_on_the_results": {"doubts": ["The two farthest sites differ by 0.031 eV, or 25% of the largest energy near the fault, so the reference is that uncertain."]}, "run_times": ["r²SCAN relaxation of the perfect crystal, in VASP (4 atoms): 449 s on 16 vCPUs (AMD EPYC).", "a search of a boundary's structures on the learned potential PET-MAD (56 atoms): 53 s on 16 vCPUs (AMD EPYC).", "r²SCAN relaxation of a fault, with single points of it and of the perfect crystal, in VASP (56 atoms): 11,438 s on 32 vCPUs (AMD EPYC).", "a search of a guest's sites and forms on the learned potential PET-MAD (168 atoms): 32 s on 16 vCPUs (Intel Xeon).", "r²SCAN runs of the wide cell without a guest, in VASP, 2 runs (168 atoms): 2,356 to 6,261 s each on 32 vCPUs (AMD EPYC).", "r²SCAN relaxation and single point of a guest at one site, in VASP, 4 runs (167 atoms): 4,920 to 8,827 s each on 32 vCPUs (AMD EPYC, Intel Xeon).", "PBEsol search for the perfect crystal's volume, in VASP (4 atoms): 79 s on 16 vCPUs (AMD EPYC).", "PBEsol single points on r²SCAN's structures, in VASP, 3 runs (167 atoms): 1,798 to 4,074 s each on 32 vCPUs (AMD EPYC).", "RPBE search for the perfect crystal's volume, in VASP (4 atoms): 104 s on 16 vCPUs (AMD EPYC).", "RPBE single points on r²SCAN's structures, in VASP, 3 runs (167 atoms): 2,480 to 3,048 s each on 32 vCPUs (AMD EPYC)."]}